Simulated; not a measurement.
{"formula": "Ba3YIrO6", "space_group": "R-3c", "property": "elastic stiffness", "method": {"name": "r²SCAN, from the stresses under strains of about 1% with the atoms relaxed, at 0 K", "program": "dft", "known_error": "In our tests of r²SCAN on semiconductors and insulators without moments, the bulk modulus was typically 6% from the measured one (167 crystals), and the shear modulus 4%, mostly too high (57)."}, "notes": ["The constants are the independent ones, in Voigt's notation, with x along a and y in the plane of a and b.", "The first three moduli are a polycrystal's, as Hill's means of Reuss's and Voigt's bounds, and they give the sound speeds and the Debye temperature. The hydrostatic bulk modulus is a single crystal's, in the limit of zero pressure. The minimum conductivity is Cahill's estimate of what vibrations alone would carry in the same solid fully disordered, at high temperature, and isn't the crystal's.", "An elastically stable crystal can still have unstable vibrations.", "The values leave out spin–orbit coupling.", "The remaining notes are on the crystal's structure and ground state.", "In our tests on compounds of Rh, Ir, Pd, Pt or Au with oxygen or a halogen, the gap in r²SCAN was typically 30 to 50% narrower than HSE06's, which may itself be too wide.", "With spin–orbit coupling a gap in r²SCAN is usually too narrow, so it needn't be nearer the real one than the gap without."], "values": {"bulk_modulus_GPa": 111, "shear_modulus_GPa": 53.7, "young_modulus_GPa": 139, "poisson_ratio": 0.29, "elastically_stable": true, "elastic_constants_GPa": {"C11": 172, "C12": 78.3, "C13": 66.6, "C33": 235, "C44": 52.7, "C14": 6.3}, "density_g_per_cm3": 7.37, "hydrostatic_bulk_modulus_GPa": 110, "bulk_modulus_bounds_GPa": [110, 111], "shear_modulus_bounds_GPa": [52.5, 55.0], "universal_anisotropy_index": 0.25, "bulk_over_shear_modulus": 2.06, "young_moduli_along_x_y_z_GPa": [129, 129, 199], "linear_compressibilities_along_x_y_z_per_TPa": [3.37, 3.37, 2.35], "longitudinal_sound_speed_km_per_s": 4.97, "transverse_sound_speed_km_per_s": 2.7, "mean_sound_speed_km_per_s": 3.01, "debye_temperature_K": 355, "minimum_lattice_thermal_conductivity_W_per_m_K": 0.9}, "structure": {"cell": {"a": 10.286, "c": 11.64}, "sites": [["Ba", "18e", 0.3675, 0, 0.25], ["Y", "6a", 0, 0, 0.25], ["Ir", "6b", 0, 0, 0], ["O", "36f", 0.0184, 0.1684, 0.3857]], "relaxed_in": "r²SCAN", "starting_structure": "a guess, made by putting other elements into another crystal's structure, and relaxing or resizing it with learned potentials"}, "ground_state": {"method": "r²SCAN", "program": "dft", "energy_above_hull_meV_per_atom": 0, "magnetic_order": "none"}, "run_times": {"this_property": ["r²SCAN relaxation in a fixed cell for the elastic constants, 5 runs (22 atoms, 54 k-points): from 8 s (1 step) to 21 s (4 steps) on 16 vCPUs (AMD EPYC), summing to 85 s."]}}